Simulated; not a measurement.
{"formula": "Sr5In2N4", "space_group": "Cmce", "property": "magnetic ground state among collinear orders", "method": {"name": "r²SCAN", "program": "dft", "known_error": "On metals with no moment on V to Ni or in an f shell in our tests, it told rightly whether a magnet has a net moment or is an antiferromagnet in 4 of 7, gave moments to 7 of 18 that have no magnetic order, and made weak magnets' moments several times too large. Its competing phases and elements may have used any of our builds. Put on one zero, their energies agreed within 0.13 meV per atom in nine of ten, but about one magnetic run in fifty ended in another state."}, "notes": ["The moments are spins alone, and a site's is that within a sphere whose radius is about 0.4 of its atom's shortest bond.", "A label such as Sr1 counts that element's sites, in the structure's order."], "caution": "Some of these results are doubtful; see the notes after them.", "values": {"magnetic_order": "antiferromagnetic", "kind_of_order_is_decided_in_this_method": false, "net_moment_μB_per_formula_unit": 0.0, "site_moments_μB": {"Sr1": [0.03, -0.03], "Sr2": [0.01, -0.01], "Sr3": [0.01, -0.01], "N1": [0.01, -0.01], "N2": [0.01, -0.01]}, "list_of_orders": [{"order": "an opposed order", "energy_meV_per_magnetic_atom": -1.3}, {"order": "the ground state's order (spins opposed in all of the Sr1–Sr1 pairs at 6.59 Å)", "energy_meV_per_magnetic_atom": -0.9}, {"order": "parallel spins", "energy_meV_per_magnetic_atom": 0}]}, "structure": {"cell": {"a": 5.235, "b": 12.098, "c": 15.496}, "sites": [["Sr", "4a", 0, 0, 0], ["Sr", "8f", 0, 0.1193, 0.3259], ["Sr", "8f", 0, 0.2299, 0.5789], ["In", "8f", 0, 0.0942, 0.8059], ["N", "8f", 0, 0.083, 0.1561], ["N", "8f", 0, 0.1946, 0.9226]], "relaxed_in": "r²SCAN", "starting_structure": "a guess, made by putting other elements into another crystal's structure, and relaxing or resizing it with learned potentials"}, "ground_state": {"method": "r²SCAN", "program": "dft", "energy_above_hull_meV_per_atom": 0}, "notes_on_the_results": {"notes": ["By their coarse meshes of k-points, the list's energies can be several meV off.", "The magnetic order is undecided, since the lowest states are too close to rank with confidence. One of them has a net moment of 0.6 μB per formula unit, and the values are for another. Spins are parallel out to 5.24 Å, and opposed in all of the Sr1–Sr1 pairs at 6.59 Å and in none at 8.18 Å. Each spin is spread over several atoms or lies between them. The spin density's absolute value adds up to 0.58 μB per formula unit, and the moments within atomic spheres, without their signs, to 0.10. The state that counts as parallel spins has a net moment of 0.59 μB per formula unit. DFT often gives a metal weak moments that the real one lacks, so this one's may not be real.", "This is the lowest state found from 12 collinear starts. The list's distances and energies, per magnetic atom, are from rougher runs with fewer k-points, on the structure relaxed from parallel spins. With the full k-points, and relaxed only where that promised a gain, this state lies 1.5 meV per magnetic atom below parallel spins. Relaxing this order promised next to no gain, so its structure is the one to which the parallel start relaxed. Most of the moment lies outside the spheres of the atoms that count as magnetic, so these energies aren't couplings between those atoms' spins. The list leaves out the starts that lost their opposed spins, or that were compared only on other k-points, and some higher states. On the structure relaxed from parallel spins, this order lies 1.5 meV per magnetic atom below them with the full k-points, and 1.3 below them with a finer mesh. The atoms that count as magnetic here are 1/5 of the Sr.", "Another opposed order of its spins, which wasn't relaxed, may lie as low, and would have somewhat different moments and bands."]}}